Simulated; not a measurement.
{"material": "P-3m1 HfTe₂(0001) on I4/mmm Sr₂TiO₄(110)", "family": "metals on semiconductors and insulators", "design": {"substrate": "Sr2TiO4", "film": "HfTe2", "fit": 1}, "method": "One abrupt interface between two stoichiometric slabs in vacuum, at 0 K, with the film strained to the substrate. Indices are on the axes of each space group's standard setting. Each crystal was relaxed beforehand in r²SCAN+rVV10 in VASP. The learned potential PET-MAD ranked its faces and endings, and with D3 chose the arrangement, and but for magnetic metals and some other magnets set the film's thinning and inner displacements and each slab's far face, which DFT holds as they are. r²SCAN+rVV10 in our DFT code (PAW, 480 eV, dipole correction) relaxed up to 6 Å on each side of the interface, and the same atoms of each slab alone, for up to three pairs of endings. The values are those of the pair with the highest work of separation less the cost of its two cuts, which is the potential's less what the bare slabs gain in DFT. Band edges are those of the unstrained bulk crystals in HSE06, plus any spin–orbit shift from r²SCAN in VASP, lined up by the atoms' potentials in each slab's middle, and followed to the interface along any field there.", "check_against_measurements": {"summary": "The barriers were compared with published measurements on 249 pairs, whatever face was measured and with a pair's two barriers related by its measured gap, and were 0.45 eV off for electrons and 0.53 for holes (root mean square), with the largest misses on wide gaps. Their differences between two substrates under one metal beat predicting none, though for electrons only narrowly without the gaps of over 5 eV, but those between two metals on one substrate didn't: they were 0.44 eV off against 0.38, though 70% of those measured at 0.2 eV or more had the right sign. The works were compared with those of 62 pairs, mostly from liquid drops on ceramics or glass and then raised by 28% (the median by which the solid metals' calculated surface energies exceed their liquids' measured surface tensions), and were 0.76 J/m² too high on average, most of all on nitrides, SiC and diamond, and their differences were worse than predicting none (1.04 against 0.54 J/m²). The dipole is unchecked. Where two metals' barriers were calculated to differ by 0.65 eV or more, the measured difference was typically a third of that, so a ranking of metals is the calculation's, and may not hold in real contacts. The 25 electron barriers that were calculated at 0.6 eV or less, with 1.5 eV or more for holes, were 0.5 eV too low on average. About a fifth of the library was added after this comparison: most of its magnets, ordered alloys and semimetals, every crystal of over 24 atoms, and those with Pr, Nd or a noble gas. Eleven electron barriers with those metals, seven of them Cr's, were then 0.77 eV off, or 0.43 without Cr on BN, which was 2.2 eV too low. Three more were stopped unfinished.", "properties": {"electron barrier": {"bar": "missed, with an error in a change of substrate of 0.63 eV, against a bar of 0.40 and 1.31 for predicting no change", "least_change_taken_as_resolved": "0.65 eV"}, "hole barrier": {"bar": "missed, with an error in a change of substrate of 0.80 eV, against a bar of 0.40 and 1.71 for predicting no change", "least_change_taken_as_resolved": "0.8 eV"}}, "failed": {"a barrier's change between two metals on one substrate": "an error of 0.44 eV, against a bar of 0.40 and 0.38 for predicting no change", "work of separation": "an error in a change of 1.04 J/m², against a bar of 0.45 and 0.54 for predicting no change"}}, "known_limit": "Against measurements of liquid metals on crystals with a gap, this method's works of separation did worse than predicting no change. They are those of ideal, clean faces, and can be many times the measured ones, above all on diamond, SiC and nitrides. Our DFT code often warns that a k-mesh, which is shifted off Γ, lacks the crystal's symmetry. For 107 bulk crystals with that warning, the HSE06 gaps were within 0.1 eV of VASP's. Its effect on the slabs is untested.", "warnings": ["Nothing tests how far the two crystals would react in time, or whether this interface could be grown. Other faces, endings or oxygen contents can give very different values."], "caution": "Some of these results are doubtful; see the notes after them.", "substrate": {"formula": "Sr2TiO4", "space_group": "I4/mmm", "lattice_lengths_A": [3.881, 3.881, 12.579], "face": "(110)", "cells_in_the_ending": 1, "outer_planes_before_relaxing": "O, Sr₂TiO₂ at 1.4 Å, O₂ at 2.7 Å (the cut goes through a plane of O₂, and leaves it partly filled, with O)", "on_the_relaxed_bare_face": "each element's outermost atom lies at a depth of 0.0 Å for O, 1.1 Å for Ti and 1.1 Å for Sr", "hse06_gap_eV": 3.53, "r2scan_rvv10_gap_without_spin_orbit_coupling_eV": 2.43, "spin_orbit_coupling_included": true, "bare_ionisation_energy_eV": 6.52, "bare_electron_affinity_eV": 2.99}, "film": {"formula": "HfTe2", "space_group": "P-3m1", "lattice_lengths_A": [3.964, 3.964, 6.768], "face": "(0001)", "cells_in_the_ending": 1, "outer_planes_before_relaxing": "Te, Hf at 1.7 Å", "on_the_relaxed_bare_face": "each element's outermost atom lies at a depth of 0.0 Å for Te and 1.8 Å for Hf", "note": "The lattice lengths are the unstrained crystal's, and the bare levels the strained film's.", "bare_work_function_eV": 4.82}, "fit": "8 cells of HfTe₂(0001) on 3 of Sr₂TiO₄(110), with [1-100] along [1-1-1], in 103.6 Å² and 195 atoms; the film is strained by +0.1% and −5.0% in the plane and +2.1% along its normal", "values": {"electron_barrier_eV": 1.75, "hole_barrier_eV": 1.79, "work_of_separation_J_per_m2": 0.35, "shortest_distance_across_A": 2.92, "interface_dipole_eV": 0.08}, "standard_errors": {}, "definitions": {"electron_barrier_eV": "The substrate's conduction edge less the Fermi level.", "hole_barrier_eV": "The Fermi level less the substrate's valence edge.", "work_of_separation_J_per_m2": "The energy to part the interface into two relaxed slabs, with the film still strained.", "shortest_distance_across_A": "The shortest distance between an atom of the substrate and one of the film.", "interface_dipole_eV": "How far joining raises the film's levels against the substrate's, from where a common vacuum level puts them."}, "search": ["the learned potential PET-MAD, with D3's dispersion, relaxed 32 placings, and has a work of separation of 0.48 J/m² for this one", "Sr₂TiO₄ ends, before relaxing and in one cell of its face, in O, Sr₂TiO₂ at 1.4 Å, O₂ at 2.7 Å (the cut goes through a plane of O₂, and leaves it partly filled, with O)", "HfTe₂ ends, before relaxing and in one cell of its face, in Te, Hf at 1.7 Å"], "other_endings": [], "bonding": "shortest distance across 2.92 Å (Te–O, the film's atom first); contacts within 1.17 times their covalent radii and 0.7 Å of both atoms' shortest: Te–Sr 3.9 per nm² at 3.63–3.69 Å", "structure": {"cell_A": [[2.744, 6.289, 0.0], [-13.722, 6.289, 0.0], [0.0, 0.0, 44.8]], "symbols": "O Sr Sr Ti O O O O Sr Sr Ti O O O O Sr Sr Ti O O O O Sr Sr Ti O O O O Sr Sr Ti O O O O Sr Sr Ti O O O O Sr Sr Ti O O O O Sr Sr Ti O O O O Sr Sr Ti O O O O Sr Sr Ti O O O O Sr Sr Ti O O O O Sr Sr Ti O O O O Sr Sr Ti O O O O Sr Sr Ti O O O O Sr Sr Ti O O O O Sr Sr Ti O O O O Sr Sr Ti O O O O Sr Sr Ti O O O O Sr Sr Ti O O O O Sr Sr Ti O O O O Sr Sr Ti O O O Te Hf Te Te Hf Te Te Hf Te Te Hf Te Te Hf Te Te Hf Te Te Hf Te Te Hf Te Te Hf Te Te Hf Te Te Hf Te Te Hf Te Te Hf Te Te Hf Te Te Hf Te Te Hf Te", "substrate_atoms": 147, "positions_from_the_learned_potential_A": [[-4.45, 6.29, 6.66], [-8.3, 10.68, 7.79], [-5.56, 8.19, 7.79], [-8.5, 6.29, 7.71], [-8.08, 8.18, 7.72], [-8.08, 4.4, 7.72], [-6.69, 6.29, 9.01], [-3.97, 6.29, 9.26], [-8.22, 4.47, 10.51], [-8.23, 8.11, 10.51], [-5.53, 6.29, 10.46], [-5.46, 8.29, 10.47], [-8.21, 10.58, 10.47], [-4.13, 6.29, 11.91], [-6.87, 6.29, 11.82], [-8.23, 10.75, 13.23], [-5.49, 8.12, 13.23], [-8.23, 6.29, 13.23], [-8.23, 8.28, 13.23], [-8.23, 4.3, 13.23], [-6.86, 6.29, 14.6], [-4.12, 6.29, 14.6], [-8.23, 4.46, 15.98], [-8.23, 8.12, 15.98], [-5.49, 6.29, 15.98], [-5.49, 8.28, 15.98], [-8.23, 10.59, 15.98], [-4.12, 6.29, 17.35], [-6.86, 6.29, 17.35], [-8.23, 10.75, 18.72], [-5.49, 8.12, 18.72], [-8.23, 6.29, 18.72], [-8.23, 8.28, 18.72], [-8.23, 4.3, 18.72], [-6.88, 6.29, 20.13], [-4.14, 6.29, 20.02], [-8.22, 4.47, 21.44], [-8.22, 8.12, 21.44], [-5.52, 6.3, 21.5], [-5.46, 8.29, 21.46], [-8.21, 10.58, 21.47], [-3.94, 6.29, 22.63], [-6.65, 6.3, 22.97], [-8.31, 10.67, 24.21], [-5.59, 8.23, 24.25], [-8.48, 6.3, 24.21], [-8.1, 8.21, 24.16], [-8.09, 4.41, 24.19], [-4.42, 6.34, 25.22], [-9.94, 6.29, 6.66], [-0.07, 4.39, 7.79], [-11.04, 8.19, 7.79], [2.47, 6.29, 7.71], [0.15, 1.89, 7.72], [-10.83, 10.69, 7.72], [-12.18, 6.29, 9.01], [-9.46, 6.29, 9.26], [-10.97, 10.76, 10.51], [0.01, 1.82, 10.51], [-11.02, 6.29, 10.46], [-10.95, 8.29, 10.47], [0.03, 4.29, 10.47], [-9.62, 6.29, 11.91], [-12.36, 6.29, 11.82], [-0.0, 4.46, 13.23], [-10.98, 8.12, 13.23], [0.0, 0.0, 13.23], [-0.0, 1.99, 13.23], [-10.98, 10.59, 13.23], [-12.35, 6.29, 14.6], [-9.61, 6.29, 14.6], [-10.98, 10.75, 15.98], [-0.0, 1.83, 15.98], [-10.98, 6.29, 15.98], [-10.98, 8.28, 15.98], [0.0, 4.3, 15.98], [-9.61, 6.29, 17.35], [-12.35, 6.29, 17.35], [-0.0, 4.46, 18.72], [-10.98, 8.12, 18.72], [0.0, 0.0, 18.72], [-0.0, 1.99, 18.72], [-10.98, 10.59, 18.72], [-12.36, 6.29, 20.13], [-9.62, 6.29, 20.03], [-10.96, 10.75, 21.44], [0.01, 1.82, 21.44], [-11.01, 6.29, 21.5], [-10.95, 8.28, 21.47], [0.02, 4.29, 21.46], [-9.44, 6.29, 22.66], [-12.16, 6.29, 22.96], [-0.09, 4.36, 24.19], [-11.07, 8.2, 24.21], [2.48, 6.27, 24.22], [0.12, 1.87, 24.19], [-10.84, 10.67, 24.16], [-9.9, 6.31, 25.26], [1.04, 6.29, 6.66], [-5.55, 4.39, 7.79], [-2.81, 1.9, 7.79], [-3.02, 6.29, 7.71], [-2.59, 8.18, 7.72], [-2.59, 4.4, 7.72], [-1.2, 6.29, 9.01], [1.52, 6.29, 9.26], [-2.73, 4.47, 10.51], [-2.74, 8.11, 10.51], [-0.04, 6.29, 10.46], [-2.71, 2.0, 10.47], [-5.46, 4.29, 10.47], [1.36, 6.29, 11.91], [-1.39, 6.29, 11.82], [-5.49, 4.46, 13.23], [-2.74, 1.83, 13.23], [-2.74, 6.29, 13.23], [-2.74, 8.28, 13.23], [-2.74, 4.3, 13.23], [-1.37, 6.29, 14.6], [1.37, 6.29, 14.6], [-2.74, 4.46, 15.98], [-2.74, 8.12, 15.98], [-0.0, 6.29, 15.98], [-2.74, 1.99, 15.98], [-5.49, 4.3, 15.98], [1.37, 6.29, 17.35], [-1.37, 6.29, 17.35], [-5.49, 4.46, 18.72], [-2.74, 1.83, 18.72], [-2.74, 6.29, 18.72], [-2.74, 8.28, 18.72], [-2.74, 4.3, 18.72], [-1.39, 6.29, 20.12], [1.35, 6.29, 20.02], [-2.74, 4.46, 21.43], [-2.73, 8.13, 21.43], [-0.03, 6.29, 21.49], [-2.71, 1.99, 21.46], [-5.46, 4.3, 21.47], [1.54, 6.28, 22.65], [-1.17, 6.29, 22.95], [-5.56, 4.38, 24.25], [-2.8, 1.91, 24.2], [-2.99, 6.31, 24.17], [-2.58, 8.2, 24.15], [-2.62, 4.4, 24.19], [1.03, 6.25, 25.23], [-2.11, 3.42, 38.14], [-0.88, 1.56, 36.35], [0.02, 3.65, 34.56], [-2.19, 3.35, 31.27], [-0.95, 1.5, 29.45], [-0.07, 3.59, 27.66], [-5.54, 5.0, 38.14], [-4.31, 3.13, 36.35], [-3.41, 5.22, 34.56], [-5.66, 4.93, 31.25], [-4.4, 3.08, 29.5], [-3.49, 5.12, 27.72], [-2.46, 7.35, 38.14], [-1.22, 5.49, 36.35], [-0.33, 7.58, 34.56], [-2.57, 7.28, 31.26], [-1.31, 5.44, 29.49], [-0.43, 7.51, 27.69], [-8.97, 6.57, 38.14], [-7.74, 4.7, 36.35], [-6.84, 6.79, 34.56], [-9.05, 6.48, 31.24], [-7.84, 4.62, 29.43], [-6.94, 6.7, 27.61], [-5.89, 8.93, 38.14], [-4.65, 7.06, 36.35], [-3.76, 9.15, 34.56], [-5.97, 8.85, 31.23], [-4.74, 6.98, 29.44], [-3.83, 9.06, 27.64], [-12.4, 8.14, 38.14], [-11.17, 6.28, 36.35], [-10.27, 8.36, 34.56], [-12.48, 8.09, 31.23], [-11.24, 6.22, 29.46], [-10.36, 8.31, 27.67], [-9.32, 10.5, 38.14], [-8.08, 8.64, 36.35], [-7.19, 10.72, 34.56], [-9.39, 10.43, 31.24], [-8.17, 8.55, 29.45], [-7.28, 10.63, 27.66], [0.98, 5.78, 38.14], [-11.51, 10.21, 36.35], [-10.62, 12.3, 34.56], [0.9, 5.73, 31.25], [-11.58, 10.19, 29.45], [-10.68, 12.25, 27.64]], "relaxed_positions_A": [[-4.45, 6.29, 6.66], [-8.3, 10.68, 7.79], [-5.56, 8.19, 7.79], [-8.5, 6.29, 7.71], [-8.08, 8.18, 7.72], [-8.08, 4.4, 7.72], [-6.69, 6.29, 9.01], [-3.97, 6.29, 9.26], [-8.22, 4.47, 10.51], [-8.23, 8.11, 10.51], [-5.53, 6.29, 10.46], [-5.46, 8.29, 10.47], [-8.21, 10.58, 10.47], [-4.13, 6.29, 11.91], [-6.87, 6.29, 11.82], [-8.23, 10.75, 13.23], [-5.49, 8.12, 13.23], [-8.23, 6.29, 13.23], [-8.23, 8.28, 13.23], [-8.23, 4.3, 13.23], [-6.86, 6.29, 14.6], [-4.12, 6.29, 14.6], [-8.23, 4.46, 15.98], [-8.23, 8.12, 15.98], [-5.49, 6.29, 15.98], [-5.49, 8.28, 15.98], [-8.23, 10.59, 15.98], [-4.12, 6.29, 17.35], [-6.86, 6.29, 17.35], [-8.23, 10.75, 18.72], [-5.49, 8.12, 18.72], [-8.23, 6.29, 18.72], [-8.23, 8.28, 18.72], [-8.23, 4.3, 18.72], [-6.87, 6.29, 20.13], [-4.14, 6.29, 20.04], [-8.22, 4.47, 21.43], [-8.22, 8.12, 21.43], [-5.52, 6.3, 21.49], [-5.46, 8.29, 21.48], [-8.2, 10.58, 21.48], [-3.95, 6.29, 22.66], [-6.66, 6.3, 22.97], [-8.28, 10.68, 24.16], [-5.54, 8.21, 24.18], [-8.46, 6.3, 24.21], [-8.09, 8.21, 24.17], [-8.08, 4.4, 24.2], [-4.4, 6.32, 25.26], [-9.94, 6.29, 6.66], [-0.07, 4.39, 7.79], [-11.04, 8.19, 7.79], [2.47, 6.29, 7.71], [0.15, 1.89, 7.72], [-10.83, 10.69, 7.72], [-12.18, 6.29, 9.01], [-9.46, 6.29, 9.26], [-10.97, 10.76, 10.51], [0.01, 1.82, 10.51], [-11.02, 6.29, 10.46], [-10.95, 8.29, 10.47], [0.03, 4.29, 10.47], [-9.62, 6.29, 11.91], [-12.36, 6.29, 11.82], [0.0, 4.46, 13.23], [-10.98, 8.12, 13.23], [0.0, 0.0, 13.23], [0.0, 1.99, 13.23], [-10.98, 10.59, 13.23], [-12.35, 6.29, 14.6], [-9.61, 6.29, 14.6], [-10.98, 10.75, 15.98], [0.0, 1.83, 15.98], [-10.98, 6.29, 15.98], [-10.98, 8.28, 15.98], [0.0, 4.3, 15.98], [-9.61, 6.29, 17.35], [-12.35, 6.29, 17.35], [0.0, 4.46, 18.72], [-10.98, 8.12, 18.72], [0.0, 0.0, 18.72], [0.0, 1.99, 18.72], [-10.98, 10.59, 18.72], [-12.36, 6.29, 20.13], [-9.62, 6.29, 20.05], [-10.96, 10.75, 21.43], [0.02, 1.82, 21.43], [-11.01, 6.29, 21.49], [-10.95, 8.29, 21.48], [0.03, 4.29, 21.47], [-9.45, 6.29, 22.68], [-12.16, 6.29, 22.96], [-0.05, 4.37, 24.15], [-11.02, 8.19, 24.15], [2.5, 6.28, 24.2], [0.14, 1.89, 24.19], [-10.83, 10.67, 24.18], [-9.89, 6.3, 25.28], [1.04, 6.29, 6.66], [-5.55, 4.39, 7.79], [-2.81, 1.9, 7.79], [-3.02, 6.29, 7.71], [-2.59, 8.18, 7.72], [-2.59, 4.4, 7.72], [-1.2, 6.29, 9.01], [1.52, 6.29, 9.26], [-2.73, 4.47, 10.51], [-2.74, 8.11, 10.51], [-0.04, 6.29, 10.46], [-2.71, 2.0, 10.47], [-5.46, 4.29, 10.47], [1.36, 6.29, 11.91], [-1.39, 6.29, 11.82], [-5.49, 4.46, 13.23], [-2.74, 1.83, 13.23], [-2.74, 6.29, 13.23], [-2.74, 8.28, 13.23], [-2.74, 4.3, 13.23], [-1.37, 6.29, 14.6], [1.37, 6.29, 14.6], [-2.74, 4.46, 15.98], [-2.74, 8.12, 15.98], [0.0, 6.29, 15.98], [-2.74, 1.99, 15.98], [-5.49, 4.3, 15.98], [1.37, 6.29, 17.35], [-1.37, 6.29, 17.35], [-5.49, 4.46, 18.72], [-2.74, 1.83, 18.72], [-2.74, 6.29, 18.72], [-2.74, 8.28, 18.72], [-2.74, 4.3, 18.72], [-1.38, 6.29, 20.13], [1.35, 6.29, 20.04], [-2.73, 4.46, 21.42], [-2.73, 8.12, 21.42], [-0.03, 6.29, 21.48], [-2.72, 2.0, 21.48], [-5.46, 4.29, 21.48], [1.53, 6.29, 22.67], [-1.18, 6.28, 22.95], [-5.53, 4.39, 24.17], [-2.78, 1.91, 24.15], [-2.97, 6.31, 24.18], [-2.58, 8.2, 24.17], [-2.6, 4.4, 24.2], [1.05, 6.26, 25.25], [-2.12, 3.39, 38.16], [-0.89, 1.53, 36.37], [0.01, 3.62, 34.58], [-2.17, 3.33, 31.31], [-0.95, 1.49, 29.5], [-0.06, 3.56, 27.71], [-5.55, 4.97, 38.16], [-4.32, 3.1, 36.37], [-3.42, 5.19, 34.58], [-5.64, 4.92, 31.29], [-4.38, 3.07, 29.53], [-3.49, 5.11, 27.75], [-2.46, 7.32, 38.16], [-1.23, 5.46, 36.37], [-0.33, 7.55, 34.58], [-2.54, 7.28, 31.3], [-1.31, 5.42, 29.52], [-0.41, 7.48, 27.74], [-8.98, 6.54, 38.16], [-7.75, 4.67, 36.37], [-6.85, 6.76, 34.58], [-9.04, 6.48, 31.28], [-7.83, 4.62, 29.48], [-6.93, 6.69, 27.69], [-5.89, 8.9, 38.16], [-4.66, 7.03, 36.37], [-3.76, 9.12, 34.58], [-5.96, 8.84, 31.27], [-4.73, 6.97, 29.5], [-3.83, 9.04, 27.7], [-12.41, 8.11, 38.16], [-11.18, 6.25, 36.37], [-10.28, 8.33, 34.58], [-12.47, 8.08, 31.28], [-11.25, 6.2, 29.51], [-10.35, 8.27, 27.72], [-9.32, 10.47, 38.16], [-8.09, 8.61, 36.37], [-7.19, 10.69, 34.58], [-9.39, 10.42, 31.29], [-8.16, 8.55, 29.5], [-7.27, 10.62, 27.71], [0.97, 5.75, 38.16], [-11.52, 10.18, 36.37], [-10.63, 12.26, 34.58], [0.91, 5.71, 31.28], [-11.58, 10.16, 29.5], [-10.69, 12.21, 27.71]], "largest_force_eV_per_A": 0.073}, "notes_on_the_results": {"warnings": ["Sr₂TiO₄'s bare levels, and so the dipole, are those of its partly filled plane, and may be far from a real surface's. So may the line-up, where the crystals hardly bond.", "HfTe₂ has few states at its Fermi level, which its faces, strain or doping can therefore move, and it's calculated without spin–orbit coupling."]}, "run_times": ["structure search with the learned potential PET-MAD and D3 (195 atoms): 305 s on 16 vCPUs (Intel Xeon).", "r²SCAN+rVV10 potentials and edges of a bulk crystal in our DFT code (7 atoms): 4 s on 16 vCPUs (AMD EPYC).", "HSE06 band edges of a bulk crystal in our DFT code (7 atoms): 5 s on 16 vCPUs (AMD EPYC).", "r²SCAN+rVV10 relaxation of a slab in our DFT code, 3 runs (48 to 195 atoms): 64 to 2,861 s each on 16 vCPUs (Intel Xeon).", "r²SCAN+rVV10 single point of a slab in our DFT code, 2 runs (147 to 195 atoms): 274 to 486 s each on 60 vCPUs (AMD EPYC, Intel Xeon).", "r²SCAN+rVV10 single point of a slab in our DFT code (48 atoms): 185 s on 16 vCPUs (Intel Xeon)."]}